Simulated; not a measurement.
{"material": "I-4 Ni₃P(101) on Pnma SrCaSi(100)", "family": "metals on semiconductors and insulators", "design": {"substrate": "SrCaSi", "film": "Ni3P", "fit": 1}, "method": "One abrupt interface between two stoichiometric slabs in vacuum, at 0 K, with the film strained to the substrate. Indices are on the axes of each space group's standard setting. Each crystal was relaxed beforehand in r²SCAN+rVV10 in VASP. The learned potential PET-MAD ranked its faces and endings, and with D3 chose the arrangement, and but for magnetic metals and some other magnets set the film's thinning and inner displacements and each slab's far face, which DFT holds as they are. r²SCAN+rVV10 in our DFT code (PAW, 480 eV, dipole correction) relaxed up to 6 Å on each side of the interface, and the same atoms of each slab alone, for up to three pairs of endings. The values are those of the pair with the highest work of separation less the cost of its two cuts, which is the potential's less what the bare slabs gain in DFT. Band edges are those of the unstrained bulk crystals in HSE06, plus any spin–orbit shift from r²SCAN in VASP, lined up by the atoms' potentials in each slab's middle, and followed to the interface along any field there.", "check_against_measurements": {"summary": "The barriers were compared with published measurements on 249 pairs, whatever face was measured and with a pair's two barriers related by its measured gap, and were 0.45 eV off for electrons and 0.53 for holes (root mean square), with the largest misses on wide gaps. Their differences between two substrates under one metal beat predicting none, though for electrons only narrowly without the gaps of over 5 eV, but those between two metals on one substrate didn't: they were 0.44 eV off against 0.38, though 70% of those measured at 0.2 eV or more had the right sign. The works were compared with those of 62 pairs, mostly from liquid drops on ceramics or glass and then raised by 28% (the median by which the solid metals' calculated surface energies exceed their liquids' measured surface tensions), and were 0.76 J/m² too high on average, most of all on nitrides, SiC and diamond, and their differences were worse than predicting none (1.04 against 0.54 J/m²). The dipole is unchecked. Where two metals' barriers were calculated to differ by 0.65 eV or more, the measured difference was typically a third of that, so a ranking of metals is the calculation's, and may not hold in real contacts. The 25 electron barriers that were calculated at 0.6 eV or less, with 1.5 eV or more for holes, were 0.5 eV too low on average. About a fifth of the library was added after this comparison: most of its magnets, ordered alloys and semimetals, every crystal of over 24 atoms, and those with Pr, Nd or a noble gas. Eleven electron barriers with those metals, seven of them Cr's, were then 0.77 eV off, or 0.43 without Cr on BN, which was 2.2 eV too low. Three more were stopped unfinished.", "properties": {"electron barrier": {"bar": "missed, with an error in a change of substrate of 0.63 eV, against a bar of 0.40 and 1.31 for predicting no change", "least_change_taken_as_resolved": "0.65 eV"}, "hole barrier": {"bar": "missed, with an error in a change of substrate of 0.80 eV, against a bar of 0.40 and 1.71 for predicting no change", "least_change_taken_as_resolved": "0.8 eV"}}, "failed": {"a barrier's change between two metals on one substrate": "an error of 0.44 eV, against a bar of 0.40 and 0.38 for predicting no change", "work of separation": "an error in a change of 1.04 J/m², against a bar of 0.45 and 0.54 for predicting no change"}}, "known_limit": "Against measurements of liquid metals on crystals with a gap, this method's works of separation did worse than predicting no change. They are those of ideal, clean faces, and can be many times the measured ones, above all on diamond, SiC and nitrides.", "warnings": ["Nothing tests how far the two crystals would react in time, or whether this interface could be grown. Other faces, endings or oxygen contents can give very different values."], "caution": "Some of these results are doubtful; see the notes after them.", "substrate": {"formula": "SrCaSi", "space_group": "Pnma", "lattice_lengths_A": [8.066, 4.911, 9.105], "face": "(100)", "cells_in_the_ending": 1, "outer_planes_before_relaxing": "Sr, Ca at 1.0 Å, Si₂ at 1.8 Å, Ca at 2.7 Å", "on_the_relaxed_bare_face": "each element's outermost atom lies at a depth of 0.0 Å for Sr, 0.6 Å for Ca and 1.3 Å for Si", "hse06_gap_eV": 0.84, "r2scan_rvv10_gap_without_spin_orbit_coupling_eV": 0.67, "spin_orbit_coupling_included": true, "bare_ionisation_energy_eV": 2.45, "bare_electron_affinity_eV": 1.61}, "film": {"formula": "Ni3P", "space_group": "I-4", "lattice_lengths_A": [8.844, 8.844, 4.317], "face": "(101)", "cells_in_the_ending": 1, "outer_planes_before_relaxing": "Ni₂, P at 0.6 Å, Ni₃ at 1.2 Å, P at 1.4 Å (the cut goes through a plane of Ni₃, and leaves it partly filled, with Ni₂)", "on_the_relaxed_bare_face": "each element's outermost atom lies at a depth of 0.0 Å for Ni and 0.5 Å for P", "note": "The lattice lengths are the unstrained crystal's, and the bare levels the strained film's.", "bare_work_function_eV": 4.78}, "fit": "2 cells of Ni₃P(101) on 2 of SrCaSi(100), with [010] along [001], in 89.4 Å² and 168 atoms; the film is strained by +2.9% and −0.2% in the plane and −1.4% along its normal", "values": {"electron_barrier_eV": 0.58, "hole_barrier_eV": 0.26, "work_of_separation_J_per_m2": 1.97, "shortest_distance_across_A": 2.3, "interface_dipole_eV": 2.59}, "standard_errors": {}, "definitions": {"electron_barrier_eV": "The substrate's conduction edge less the Fermi level.", "hole_barrier_eV": "The Fermi level less the substrate's valence edge.", "work_of_separation_J_per_m2": "The energy to part the interface into two relaxed slabs, with the film still strained.", "shortest_distance_across_A": "The shortest distance between an atom of the substrate and one of the film.", "interface_dipole_eV": "How far joining raises the film's levels against the substrate's, from where a common vacuum level puts them."}, "search": ["the learned potential PET-MAD, with D3's dispersion, relaxed 48 placings of 3 pairs of endings, and has a work of separation of 2.15 J/m² for this one", "SrCaSi ends, before relaxing and in one cell of its face, in Sr, Ca at 1.0 Å, Si₂ at 1.8 Å, Ca at 2.7 Å", "Ni₃P ends, before relaxing and in one cell of its face, in Ni₂, P at 0.6 Å, Ni₃ at 1.2 Å, P at 1.4 Å (the cut goes through a plane of Ni₃, and leaves it partly filled, with Ni₂)"], "other_endings": ["in the same DFT with Ni₃P ending in Ni₃, P at 0.3 Å, NiP at 0.7 Å, Ni₂ at 1.2 Å, which ranks 0.12 J/m² behind: electron barrier 0.50 eV, hole barrier 0.34 eV, dipole +2.74 eV and work of separation 1.86 J/m², with a bare work function of 4.85 eV for Ni₃P and Ni–Si nearest across (its joined cell's furthest atom, of Ca, moved 2.67 Å; less sure, for a rearranged joined cell and the start of a reaction or of mixing)", "in the same DFT with Ni₃P ending in NiP, Ni₃ at 0.7 Å, Ni₂ at 1.2 Å, P at 1.7 Å, which ranks 0.23 J/m² behind: electron barrier 0.60 eV, hole barrier 0.24 eV, dipole +2.81 eV and work of separation 1.62 J/m², with a bare work function of 5.02 eV for Ni₃P and Ni–Si nearest across (its joined cell's furthest atom, of Ca, moved 1.61 Å; less sure, for a rearranged joined cell)"], "bonding": "shortest distance across 2.30 Å (Ni–Si, the film's atom first); contacts within 1.17 times their covalent radii and 0.7 Å of both atoms' shortest: Ni–Si 3.4 per nm² at 2.30–2.36 Å, Ni–Sr 8.9 per nm² at 2.63–3.63 Å, Ni–Ca 7.8 per nm² at 2.75–3.39 Å, P–Ca 3.4 per nm² at 2.76–3.16 Å, P–Sr 3.4 per nm² at 2.94–3.25 Å", "structure": {"cell_A": [[0.0, 9.105, 0.0], [-9.822, 0.0, 0.0], [0.0, 0.0, 50.4]], "symbols": "Sr Ca Si Si Ca Sr Sr Ca Si Si Ca Sr Sr Ca Si Si Ca Sr Sr Ca Si Si Ca Sr Sr Ca Si Si Ca Sr Sr Ca Si Si Ca Sr Sr Ca Si Si Ca Sr Sr Ca Si Si Ca Sr Sr Ca Si Si Ca Sr Sr Ca Si Si Ca Sr Sr Ca Si Si Ca Sr Sr Ca Si Si Ca Sr Ni Ni Ni Ni P Ni Ni Ni P P Ni Ni Ni P Ni Ni Ni Ni Ni Ni P Ni Ni Ni P P Ni Ni Ni P Ni Ni Ni Ni Ni Ni P Ni Ni Ni P P Ni Ni Ni P Ni Ni Ni Ni Ni Ni P Ni Ni Ni P P Ni Ni Ni P Ni Ni Ni Ni Ni Ni P Ni Ni Ni P P Ni Ni Ni P Ni Ni Ni Ni Ni Ni P Ni Ni Ni P P Ni Ni Ni P Ni Ni", "substrate_atoms": 72, "positions_from_the_learned_potential_A": [[-3.68, 7.4, 7.69], [-3.69, 3.65, 8.32], [-1.23, 5.57, 8.93], [-3.69, 0.95, 9.51], [-1.23, 8.55, 10.08], [-1.23, 2.92, 11.04], [-3.68, 6.2, 11.41], [-3.68, 0.66, 12.49], [-1.23, 8.14, 13.13], [-3.68, 3.59, 13.4], [-1.23, 5.23, 14.09], [-1.23, 1.63, 15.11], [-3.68, 7.47, 15.46], [-3.68, 3.88, 16.47], [-1.23, 5.52, 17.16], [-3.68, 0.97, 17.43], [-1.23, 8.43, 18.12], [-1.23, 2.92, 19.14], [-3.68, 6.19, 19.49], [-3.68, 0.67, 20.51], [-1.23, 8.14, 21.2], [-3.68, 3.59, 21.47], [-1.23, 5.23, 22.16], [-1.23, 1.63, 23.18], [-3.68, 7.47, 23.52], [-3.68, 3.88, 24.54], [-1.23, 5.52, 25.23], [-3.68, 0.97, 25.5], [-1.23, 8.4, 26.12], [-1.14, 2.91, 27.2], [-3.69, 6.13, 27.82], [-3.63, 0.53, 28.43], [-1.35, 7.98, 28.97], [-3.35, 3.53, 29.46], [-0.85, 5.37, 30.51], [-1.51, 1.31, 31.0], [-8.59, 7.4, 7.69], [-8.6, 3.65, 8.32], [-6.14, 5.57, 8.93], [-8.6, 0.95, 9.51], [-6.14, 8.55, 10.08], [-6.14, 2.92, 11.04], [-8.59, 6.2, 11.41], [-8.59, 0.66, 12.49], [-6.14, 8.14, 13.13], [-8.59, 3.59, 13.4], [-6.14, 5.23, 14.09], [-6.14, 1.63, 15.11], [-8.59, 7.47, 15.46], [-8.59, 3.88, 16.47], [-6.14, 5.52, 17.16], [-8.59, 0.97, 17.43], [-6.14, 8.43, 18.12], [-6.14, 2.92, 19.14], [-8.59, 6.19, 19.49], [-8.59, 0.67, 20.51], [-6.14, 8.14, 21.2], [-8.59, 3.59, 21.47], [-6.14, 5.23, 22.16], [-6.14, 1.63, 23.18], [-8.59, 7.47, 23.52], [-8.59, 3.88, 24.54], [-6.14, 5.52, 25.23], [-8.59, 0.97, 25.5], [-6.15, 8.43, 26.2], [-6.17, 2.93, 27.18], [-8.6, 6.17, 27.55], [-8.65, 0.53, 28.92], [-6.12, 8.13, 29.27], [-8.46, 3.54, 29.44], [-6.62, 5.53, 30.81], [-5.61, 1.95, 30.77], [-7.43, 8.7, 42.66], [-0.49, 2.41, 42.71], [-7.84, 2.08, 42.46], [-6.46, 4.5, 42.12], [-9.32, 0.52, 42.26], [-7.62, 6.49, 41.63], [-5.62, 1.18, 41.44], [-8.82, 3.96, 41.14], [-6.13, 8.11, 41.08], [-6.88, 2.89, 40.75], [-9.6, 8.0, 40.74], [-7.76, 0.61, 40.43], [-0.29, 1.64, 40.39], [-3.96, 1.36, 40.01], [-6.97, 4.79, 39.59], [-7.43, 7.49, 39.35], [-5.34, 8.84, 39.09], [-8.29, 2.52, 39.0], [-5.81, 2.16, 38.87], [-9.48, 9.03, 38.46], [-7.38, 0.53, 38.3], [-0.83, 1.96, 37.88], [-3.65, 1.25, 37.77], [-6.92, 3.97, 37.31], [-9.18, 3.54, 37.28], [-5.04, 2.92, 36.92], [-7.77, 8.03, 36.87], [-5.8, 0.67, 36.73], [-8.25, 1.66, 36.59], [-6.98, 5.9, 36.17], [-0.16, 0.26, 35.76], [-5.59, 7.5, 35.59], [-8.41, 4.24, 35.3], [-6.47, 2.53, 35.19], [-3.98, 2.16, 35.08], [-7.66, 8.86, 34.6], [-5.54, 0.43, 34.54], [-9.01, 1.93, 33.97], [-1.72, 1.22, 34.02], [-0.02, 8.47, 33.38], [-7.41, 3.56, 33.39], [-7.97, 7.22, 33.0], [-5.75, 7.83, 33.06], [-3.95, 0.6, 33.04], [-6.76, 1.42, 33.06], [-8.65, 0.77, 32.09], [-7.24, 8.43, 31.26], [-8.64, 2.96, 31.65], [-2.51, 4.15, 42.66], [-5.4, 6.96, 42.71], [-2.93, 6.64, 42.46], [-1.55, 9.05, 42.12], [-4.41, 5.07, 42.26], [-2.71, 1.94, 41.63], [-0.71, 5.73, 41.44], [-3.9, 8.51, 41.14], [-1.22, 3.55, 41.08], [-1.97, 7.44, 40.75], [-4.69, 3.45, 40.74], [-2.85, 5.16, 40.43], [-5.2, 6.19, 40.39], [-8.87, 5.92, 40.01], [-2.06, 0.24, 39.59], [-2.52, 2.94, 39.35], [-0.43, 4.28, 39.09], [-3.38, 7.07, 39.0], [-0.9, 6.71, 38.87], [-4.57, 4.48, 38.46], [-2.47, 5.08, 38.3], [-5.74, 6.51, 37.88], [-8.56, 5.8, 37.77], [-2.01, 8.52, 37.31], [-4.27, 8.09, 37.3], [-0.1, 7.48, 36.92], [-2.88, 3.51, 36.83], [-0.88, 5.24, 36.72], [-3.3, 6.22, 36.61], [-2.06, 1.39, 36.2], [-5.08, 4.8, 35.77], [-0.72, 3.0, 35.56], [-3.48, 8.92, 35.42], [-1.45, 7.18, 35.18], [-8.84, 6.66, 35.08], [-2.91, 4.47, 34.49], [-0.69, 5.08, 34.54], [-3.7, 6.83, 34.27], [-6.64, 5.65, 33.93], [-5.17, 3.72, 33.38], [-2.25, 8.25, 33.29], [-3.15, 2.73, 33.06], [-1.05, 3.52, 33.05], [-8.94, 5.19, 32.98], [-1.73, 6.11, 32.97], [-4.63, 5.77, 32.76], [-3.37, 4.37, 31.64], [-3.58, 7.45, 31.72]], "relaxed_positions_A": [[-3.68, 7.4, 7.69], [-3.69, 3.65, 8.32], [-1.23, 5.57, 8.93], [-3.69, 0.95, 9.51], [-1.23, 8.55, 10.08], [-1.23, 2.92, 11.04], [-3.68, 6.2, 11.41], [-3.68, 0.66, 12.49], [-1.23, 8.14, 13.13], [-3.68, 3.59, 13.4], [-1.23, 5.23, 14.09], [-1.23, 1.63, 15.11], [-3.68, 7.47, 15.46], [-3.68, 3.88, 16.47], [-1.23, 5.52, 17.16], [-3.68, 0.97, 17.43], [-1.23, 8.43, 18.12], [-1.23, 2.92, 19.14], [-3.68, 6.19, 19.49], [-3.68, 0.67, 20.51], [-1.23, 8.14, 21.2], [-3.68, 3.59, 21.47], [-1.23, 5.23, 22.16], [-1.23, 1.63, 23.18], [-3.68, 7.47, 23.52], [-3.68, 3.88, 24.54], [-1.23, 5.52, 25.23], [-3.68, 0.97, 25.5], [-1.25, 8.39, 26.14], [-1.15, 2.91, 27.18], [-3.7, 6.12, 27.84], [-3.63, 0.54, 28.43], [-1.34, 7.96, 29.03], [-3.36, 3.52, 29.46], [-0.88, 5.31, 30.45], [-1.54, 1.33, 30.98], [-8.59, 7.4, 7.69], [-8.6, 3.65, 8.32], [-6.14, 5.57, 8.93], [-8.6, 0.95, 9.51], [-6.14, 8.55, 10.08], [-6.14, 2.92, 11.04], [-8.59, 6.2, 11.41], [-8.59, 0.66, 12.49], [-6.14, 8.14, 13.13], [-8.59, 3.59, 13.4], [-6.14, 5.23, 14.09], [-6.14, 1.63, 15.11], [-8.59, 7.47, 15.46], [-8.59, 3.88, 16.47], [-6.14, 5.52, 17.16], [-8.59, 0.97, 17.43], [-6.14, 8.43, 18.12], [-6.14, 2.92, 19.14], [-8.59, 6.19, 19.49], [-8.59, 0.67, 20.51], [-6.14, 8.14, 21.2], [-8.59, 3.59, 21.47], [-6.14, 5.23, 22.16], [-6.14, 1.63, 23.18], [-8.59, 7.47, 23.52], [-8.59, 3.88, 24.54], [-6.14, 5.52, 25.23], [-8.59, 0.97, 25.5], [-6.14, 8.43, 26.22], [-6.14, 2.95, 27.18], [-8.6, 6.17, 27.56], [-8.63, 0.57, 28.91], [-6.09, 8.13, 29.39], [-8.46, 3.52, 29.45], [-6.63, 5.48, 30.78], [-5.63, 1.98, 30.8], [-7.43, 8.69, 42.68], [-0.49, 2.4, 42.74], [-7.84, 2.07, 42.48], [-6.46, 4.49, 42.14], [-9.32, 0.51, 42.28], [-7.62, 6.48, 41.66], [-5.62, 1.17, 41.46], [-8.82, 3.95, 41.16], [-6.13, 8.1, 41.11], [-6.88, 2.88, 40.77], [-9.6, 7.99, 40.77], [-7.76, 0.6, 40.46], [-0.29, 1.63, 40.41], [-3.96, 1.36, 40.04], [-6.97, 4.78, 39.61], [-7.43, 7.48, 39.37], [-5.34, 8.83, 39.11], [-8.29, 2.51, 39.02], [-5.81, 2.15, 38.9], [-9.49, 9.02, 38.48], [-7.38, 0.52, 38.32], [-0.83, 1.95, 37.91], [-3.65, 1.24, 37.79], [-6.92, 3.96, 37.34], [-9.18, 3.53, 37.3], [-5.04, 2.91, 36.94], [-7.77, 8.02, 36.88], [-5.8, 0.65, 36.75], [-8.26, 1.64, 36.61], [-6.97, 5.89, 36.19], [-0.16, 0.23, 35.75], [-5.57, 7.48, 35.61], [-8.39, 4.23, 35.31], [-6.47, 2.51, 35.2], [-3.99, 2.13, 35.11], [-7.65, 8.82, 34.6], [-5.54, 0.42, 34.57], [-9.0, 1.92, 33.97], [-1.72, 1.23, 34.02], [-0.01, 8.47, 33.34], [-7.37, 3.56, 33.39], [-7.98, 7.2, 33.04], [-5.76, 7.85, 33.06], [-3.94, 0.58, 33.08], [-6.8, 1.38, 33.08], [-8.68, 0.82, 32.06], [-7.32, 8.42, 31.31], [-8.66, 2.99, 31.69], [-2.51, 4.14, 42.68], [-5.4, 6.95, 42.74], [-2.93, 6.63, 42.48], [-1.55, 9.04, 42.14], [-4.41, 5.07, 42.28], [-2.71, 1.93, 41.66], [-0.71, 5.72, 41.46], [-3.9, 8.5, 41.16], [-1.22, 3.54, 41.11], [-1.97, 7.43, 40.77], [-4.69, 3.44, 40.77], [-2.85, 5.15, 40.46], [-5.2, 6.18, 40.41], [-8.87, 5.91, 40.04], [-2.06, 0.23, 39.61], [-2.52, 2.93, 39.37], [-0.43, 4.27, 39.11], [-3.38, 7.06, 39.02], [-0.9, 6.71, 38.9], [-4.57, 4.47, 38.48], [-2.47, 5.07, 38.32], [-5.74, 6.5, 37.91], [-8.56, 5.79, 37.79], [-2.01, 8.51, 37.34], [-4.26, 8.08, 37.32], [-0.11, 7.46, 36.94], [-2.88, 3.5, 36.85], [-0.88, 5.22, 36.73], [-3.29, 6.21, 36.62], [-2.05, 1.38, 36.21], [-5.07, 4.8, 35.79], [-0.69, 2.98, 35.57], [-3.46, 8.89, 35.42], [-1.47, 7.17, 35.17], [-8.86, 6.65, 35.1], [-2.86, 4.46, 34.55], [-0.7, 5.09, 34.54], [-3.72, 6.8, 34.23], [-6.63, 5.68, 33.96], [-5.14, 3.76, 33.45], [-2.25, 8.25, 33.27], [-3.15, 2.73, 33.11], [-1.07, 3.53, 33.05], [-8.93, 5.16, 33.0], [-1.75, 6.1, 32.95], [-4.64, 5.79, 32.67], [-3.35, 4.34, 31.68], [-3.58, 7.51, 31.66]], "largest_force_eV_per_A": 0.031}, "notes_on_the_results": {"warnings": ["The joined cell has rearranged, moving an atom of P in Ni₃P by 1.4 Å, and another search could end elsewhere."]}, "run_times": ["structure search with the learned potential PET-MAD and D3 (168 atoms): 408 s on 16 vCPUs (AMD EPYC).", "r²SCAN+rVV10 potentials and edges of a bulk crystal in our DFT code (12 atoms): 6 s on 16 vCPUs (AMD EPYC).", "HSE06 band edges of a bulk crystal in our DFT code (12 atoms): 9 s on 16 vCPUs (AMD EPYC).", "r²SCAN+rVV10 relaxation of a slab in our DFT code, 7 runs (72 to 168 atoms): 64 to 865 s each on 16 vCPUs (AMD EPYC, Intel Xeon).", "r²SCAN+rVV10 single point of a slab in our DFT code, 3 runs (168 atoms): 356 to 670 s each on 60 vCPUs (AMD EPYC, Intel Xeon).", "r²SCAN+rVV10 single point of a slab in our DFT code, 4 runs (72 to 96 atoms): 103 to 293 s each on 16 vCPUs (Intel Xeon)."]}